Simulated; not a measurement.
{"formula": "PdPoBr2", "space_group": "P2_1/m", "property": "effective masses", "method": {"name": "r²SCAN+rVV10 without spin–orbit coupling or phonons, as the bare bands' conductivity masses, averaged over each edge's carriers at 300 K", "program": "The DFT code and BoltzTraP2 26.3.1", "known_error": "In our tests against HSE06 with spin–orbit coupling, r²SCAN's mean masses were 8% off for the electrons of 12 semiconductors and 13% off for the holes of nine, which were mostly too light."}, "notes": ["The layers lie in the ab plane.", "A carrier's mass is the harmonic mean over directions.", "The distance to the next band is the least at one k-point, among the states within 0.1 eV of the edge.", "Spin–orbit coupling on its heavy atoms can change the masses markedly.", "Coordinates of k are in the reciprocal axes of the conventional cell.", "The remaining notes are on the crystal's structure and ground state.", "Nearly all the compounds of Po from which the hull is built are copies of like elements' compounds, so a missing competing phase is likelier than usual."], "caution": "The crystal's structure or ground state is in some doubt; see the notes after the results.", "structure": {"cell": {"a": 6.889, "b": 3.97, "c": 8.483, "beta": 110.74}, "sites": [["Pd", "2e", 0.2308, 0.25, 0.4799], ["Po", "2e", 0.512, 0.25, 0.3302], ["Br", "2e", 0.0294, 0.25, 0.6889], ["Br", "2e", 0.7089, 0.25, 0.9338]], "relaxed_in": "r²SCAN+rVV10", "starting_structure": "a guess, made by putting other elements into another crystal's structure, with its cell estimated from like compounds, by learned potentials and a fit to DFT's volumes"}, "values": {"electron_mass_mₑ": 0.54, "electron_masses_by_direction_mₑ": {"at 16° from [10−1]": 0.42, "along b": 0.58, "at 3° from [101]": 0.69}, "electron_mass_within_layers_mₑ": 0.51, "electron_density_of_states_mass_mₑ": 1.3, "effective_density_of_conduction_states_at_300_K_per_cm3": 3.6e+19, "conduction_bottom_at": "near k = (0, 0.45, 0)", "distance_to_the_next_conduction_band_eV": 0.0, "hole_mass_mₑ": 0.58, "hole_masses_by_direction_mₑ": {"along b": 0.4, "at 13° from [101]": 0.46, "along [10−1]": 2.2}, "hole_mass_within_layers_mₑ": 0.55, "hole_density_of_states_mass_mₑ": 0.71, "effective_density_of_valence_states_at_300_K_per_cm3": 1.5e+19, "valence_top_at": "Γ", "distance_to_the_next_valence_band_eV": 0.5}, "ground_state": {"method": "r²SCAN+rVV10", "program": "dft", "energy_above_hull_meV_per_atom": 0, "magnetic_order": "none"}, "notes_on_the_results": {"notes": ["The remaining notes are on the crystal's structure and ground state.", "The crystal's relaxation began in space group P-1 with 8 atoms in the primitive cell, and ended within 0.03 Å of the higher symmetry of space group P2_1/m.", "In our tests on compounds of Rh, Ir, Pd, Pt or Au with oxygen or a halogen, so narrow a gap in r²SCAN+rVV10 was typically 45 to 65% narrower than HSE06's, which may itself be too wide."]}, "run_times": {"this_property": ["r²SCAN+rVV10 single point with band energies, 5 runs (8 atoms, 112 k-points): from 25 s (bands at 136 k-points) to 36 s (bands at 320 k-points) on 16 vCPUs (Intel Xeon), summing to 2.5 min.", "r²SCAN+rVV10 single point with band energies (8 atoms, 112 k-points, bands at 1 k-point): 40 s on 4 vCPUs (Intel Xeon).", "BoltzTraP2, band interpolation and Boltzmann transport (8 atoms, 4 bands, 680 irreducible k-points): 10 s on 4 vCPUs (Intel Xeon).", "Together these used 43 vCPU-minutes."]}}